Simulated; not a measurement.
{"series": "Thermal ALD from Rh(EtCp)(chd) and H2O", "what_changes": "the film or its face", "about": "These values are gathered from the members' own records, and the series may have further members that aren't given here. A pair of members is compared in the methods that have both. The methods disagree on it if two put it in opposite orders, each by more than any stated margin, and it's otherwise too close to tell if one is within that margin. Signs are counted likewise. A percentage is null where the mean size is within the margin. Agreement between methods doesn't show that they're right.", "quantities": [{"quantity": "the lowest temperature at which the film grows, limited or not, in K", "methods_and_checks": ["Our own mean-field simulations of thermal ALD on one face of the film, every 25 °C from 50 to 650 °C, with rate constants from plane-wave DFT: rev-vdW-DF2's structures and vibrations, and each functional's single points. Doses are 10 Pa of the precursor for 2 s and 100 Pa of each co-reactant for 10 s. optB88-vdW is close kin to rev-vdW-DF2, and RPBE has no dispersion, which can give a molecule a false barrier to landing. The model has only the film's own surface and buries free carbon only where a quantity says so, so it can miss the decomposition that ends a real window. It assumes that by-products never return, so that an uphill cycle can run, that a dose of Si or B limits itself, and that just one layer of a compound film can react in a cycle, and mixes freely. It also assumes that H and a co-reactant's own species don't crowd the precursor's, though in DFT's layers they do. Many windows rest on that, so a note gives rev-vdW-DF2's value with shared crowding where it differs. Each cycle has its own list of steps, whose choice can change a carbon-bearing precursor's growth hundreds of times, and decide whether there is any. A full layer can jam, since a step's products need their whole size in it, which can give a false lack of growth. Growth can be very sensitive to those sizes: making one residue 7% smaller cut one cycle's a hundredfold, and giving fragments that differ only in H their own sizes, in place of one, moved some onsets by over 200 K, in several functionals alike. Growth counts as the film's where it's near its composition, the precursor doesn't go on depositing with its residues, and no one foreign solid stays favoured, with over one atom a nm² of its foreign elements on the face, through all the doses (in unlimited growth, the precursor's) of the last cycle, or of most of the last ones where they swing. One usually is after some dose, so a real film may be impure. Growth doesn't count as self-limited where a longer dose of the precursor, or of a co-reactant with Al or Zn, was found to raise the deposit steeply, to several layers. All four functionals put every checked deposition from a halide, a carbonyl or RuO4 too far uphill, by about half of its enthalpy's mean size, so a lack of growth, or etching, may be false even where they agree. This model missed our pass mark against published processes (70% of each outcome right, and temperatures within 50 K, better than guessing their median and 75% in order). So did an earlier version, whose cases guided its changes. It ran at its own doses, on flat faces, and is fitted to no case, but wasn't built blind to any. Growth counted, self-limited or not, at any temperature that the paper tried, unless one foreign solid stayed favoured. The figures are rev-vdW-DF2's. Its new cases are too few for a pass. Of 6 processes that grew the metal, it grew it in 3, but all of those are just old cases with one more dose. In 6 that grew an oxide or a nitride, it grew no metal, but nothing else either. For 7 precursors, its temperatures of decomposition were a mean 219 K from the published ones (42% of the absolute temperature; +162 K with its sign), or 120 K (23%; +40 K) if their carbon can become graphite, against 85 K for guessing their median. Many of the published ones are only upper bounds, and one is disputed. On the old cases, which are no test of the changes, it grew the metal in 19 of the 24 that did (RPBE in 4, and rev-vdW-DF2 in 2 if every adsorbate crowds every other), and wrongly in 3 of the 11 that didn't. It was off by 78 K (16%; +58 K) in 18 lowest reported temperatures of growth, against 47 K for guessing, and by 267 K (50%; +255 K) in 8 of decomposition, or 126 K (24%; +37 K) with graphite, against 86 K. Temperatures outside 50 to 650 °C count as those ends, and without graphite 9 of the 15 precursors didn't decompose below 650 °C. Most of the processes that grew the metal burn the ligands of Ru, Rh or Ir, and none confirms the model's growth from a chloride, or of a silicide or an aluminide. The model also missed our pass mark on published processes for Co, Cu, Ni, Pt, W and four nitrides, with no silicide or aluminide among them. They were listed beforehand, but the model was then changed after runs on closely related cycles, and a few weren't calculated. In rev-vdW-DF2 it grew the metal in 13 of 15 that did (7 if every adsorbate crowds every other, and 4 in RPBE), though two of those were only a Cu precursor's own decomposition. The count stayed at 13 until more of nitrogen's steps were added, which made it 14, but that came after these results had been seen, so the gain is no test. It grew the metal in just 2 of 12 more that had been set aside as poorer tests. It grew a conducting nitride in 2 of 10 that did, and only from 450 °C. Of 28 that gave an oxide, another nitride or nothing, it wrongly grew the conductor in 11 (4 with that crowding), and nothing in 14. With O₂ or O₃ as the only co-reactant, all 12 processes of Co, Cu, Ni and W really gave oxides, but it gave the metal in 7. It was off by a mean 122 K (23% of the absolute temperature; +89 K with its sign) in 11 lowest reported temperatures of growth, most of all on the nitrides, against 79 K for guessing their median. In 11 temperatures of decomposition, many only bounds and none on Cu or Ni, it was off by 264 K (51%; +264 K), or 135 K (26%; +84 K) with graphite, against 66 K. Those figures count as 650 °C the 2 that didn't grow below that, and the 7 that didn't decompose (1 with graphite)."], "members": [{"member": "Rh(100)", "note": "None up to 923 K in RPBE. With shared crowding, 823 K. At 325 °C rev-vdW-DF2 favours solid C after Rh(EtCp)(chd), by 0.63 eV an atom. The model keeps such atoms on top, for another dose to remove, so a real film may be less pure, or that solid. The precursor's carbon has no sink in the model's main runs, so any that stays shuts the face, and limits the growth by assumption. A lack of deposition by the precursor alone, or a window's upper end, is therefore no sign that it's stable. In the other limit, if its carbon can also become graphite with no barrier, which may be too easy, the precursor alone first goes on depositing at 275 °C in rev-vdW-DF2. Only bare C atoms and chains become graphite, so any other fragments can jam the face, and delay that by over 100 K. Near or below the simulated amounts of O*, DFT's layers rebuild the face or react, so their saturation is unsure, and a real face may go on reacting.", "rev-vdW-DF2": 498.0, "r²SCAN+rVV10": 548.0, "optB88-vdW": 498.0}, {"member": "Rh(111)", "note": "None up to 923 K in RPBE. With shared crowding, 698 K. The cycles already deposit from 623 K in rev-vdW-DF2 (solid C) and 598 K in optB88-vdW (solid C), and only the favouring of that solid keeps this from counting. How much of it would form wasn't calculated. At 400 °C rev-vdW-DF2 favours solid C after Rh(EtCp)(chd), by 0.82 eV an atom. The model keeps such atoms on top, for another dose to remove, so a real film may be less pure, or that solid. The precursor's carbon has no sink in the model's main runs, so any that stays shuts the face, and limits the growth by assumption. A lack of deposition by the precursor alone, or a window's upper end, is therefore no sign that it's stable. In the other limit, if its carbon can also become graphite with no barrier, which may be too easy, the precursor alone first goes on depositing at 325 °C in rev-vdW-DF2. Only bare C atoms and chains become graphite, so any other fragments can jam the face, and delay that by over 100 K. At 375 °C in r²SCAN+rVV10 the cycles don't settle, but swing, and their mean is given. Such swings need the model's uniform layer, and may not be real.", "rev-vdW-DF2": 648.0, "r²SCAN+rVV10": 648.0, "optB88-vdW": 623.0}, {"member": "Rh(211)", "note": "Perhaps lower in RPBE. With shared crowding, 898 K. At 325 °C rev-vdW-DF2 favours solid C after Rh(EtCp)(chd), by 0.74 eV an atom. The model keeps such atoms on top, for another dose to remove, so a real film may be less pure, or that solid. At 175 and 450 to 650 °C in RPBE the deposit rises in step with the precursor's dose, though the precursor alone deposits almost nothing. That run has only the shared steps, and may crowd the precursor's own O, N or Si differently, so either result may be false. In the model all sites are alike, and each fragment and top has the best place that was found, so on this face every site can act as the step's edge, and the terraces have no paths of their own. As the precursor lands, a ligand already lets go of much of its hold on the metal, so its binding includes that, and its first barriers aren't those of the whole molecule. Whether a search finds such a form is partly chance, and can make similar precursors' binding differ by over 2 eV. The precursor's carbon has no sink in the model's main runs, so any that stays shuts the face, and limits the growth by assumption. A lack of deposition by the precursor alone, or a window's upper end, is therefore no sign that it's stable. In the other limit, if its carbon can also become graphite with no barrier, which may be too easy, the precursor alone first goes on depositing at 275 °C in rev-vdW-DF2. Only bare C atoms and chains become graphite, so any other fragments can jam the face, and delay that by over 100 K. Growth counts as self-limited at 150 °C in RPBE, though it's unlimited at a lower temperature. Only thresholds tell the two apart, so it may still rise in step with the dose. ", "rev-vdW-DF2": 498.0, "r²SCAN+rVV10": 523.0, "optB88-vdW": 523.0, "RPBE": 323.0}], "agreement": {"margin": 25.0, "all methods but RPBE": {"on_each_member's_sign": {"agree": 3, "disagree": 0}, "on_each_pair's_order": {"agree": 2, "disagree": 0, "too_close_to_tell": 1}}, "all methods": {"on_each_member's_sign": {"agree": 3, "disagree": 0}, "on_each_pair's_order": {"agree": 2, "disagree": 0, "too_close_to_tell": 1}}, "r²SCAN+rVV10 against rev-vdW-DF2": {"on_each_member's_sign": {"agree": 3, "disagree": 0}, "on_each_pair's_order": {"agree": 2, "disagree": 0, "too_close_to_tell": 1}, "mean_difference": 25.0, "mean_absolute_difference_as_percent_of_the_mean_size": 4.6, "mean_absolute_difference_in_changes_between_members_as_percent_of_their_mean_size": 33.3}, "optB88-vdW against rev-vdW-DF2": {"on_each_member's_sign": {"agree": 3, "disagree": 0}, "on_each_pair's_order": {"agree": 2, "disagree": 0, "too_close_to_tell": 1}, "mean_difference": 0.0, "mean_absolute_difference_as_percent_of_the_mean_size": 3.0, "mean_absolute_difference_in_changes_between_members_as_percent_of_their_mean_size": 33.3}}}, {"quantity": "the lowest temperature at which one dose of the precursor by itself leaves a C atom a nm² in broken ligands, in K", "methods_and_checks": ["Our own mean-field simulations of thermal ALD on one face of the film, every 25 °C from 50 to 650 °C, with rate constants from plane-wave DFT: rev-vdW-DF2's structures and vibrations, and each functional's single points. Doses are 10 Pa of the precursor for 2 s and 100 Pa of each co-reactant for 10 s. optB88-vdW is close kin to rev-vdW-DF2, and RPBE has no dispersion, which can give a molecule a false barrier to landing. The model has only the film's own surface and buries free carbon only where a quantity says so, so it can miss the decomposition that ends a real window. It assumes that by-products never return, so that an uphill cycle can run, that a dose of Si or B limits itself, and that just one layer of a compound film can react in a cycle, and mixes freely. It also assumes that H and a co-reactant's own species don't crowd the precursor's, though in DFT's layers they do. Many windows rest on that, so a note gives rev-vdW-DF2's value with shared crowding where it differs. Each cycle has its own list of steps, whose choice can change a carbon-bearing precursor's growth hundreds of times, and decide whether there is any. A full layer can jam, since a step's products need their whole size in it, which can give a false lack of growth. Growth can be very sensitive to those sizes: making one residue 7% smaller cut one cycle's a hundredfold, and giving fragments that differ only in H their own sizes, in place of one, moved some onsets by over 200 K, in several functionals alike. Growth counts as the film's where it's near its composition, the precursor doesn't go on depositing with its residues, and no one foreign solid stays favoured, with over one atom a nm² of its foreign elements on the face, through all the doses (in unlimited growth, the precursor's) of the last cycle, or of most of the last ones where they swing. One usually is after some dose, so a real film may be impure. Growth doesn't count as self-limited where a longer dose of the precursor, or of a co-reactant with Al or Zn, was found to raise the deposit steeply, to several layers. All four functionals put every checked deposition from a halide, a carbonyl or RuO4 too far uphill, by about half of its enthalpy's mean size, so a lack of growth, or etching, may be false even where they agree. This model missed our pass mark against published processes (70% of each outcome right, and temperatures within 50 K, better than guessing their median and 75% in order). So did an earlier version, whose cases guided its changes. It ran at its own doses, on flat faces, and is fitted to no case, but wasn't built blind to any. Growth counted, self-limited or not, at any temperature that the paper tried, unless one foreign solid stayed favoured. The figures are rev-vdW-DF2's. Its new cases are too few for a pass. Of 6 processes that grew the metal, it grew it in 3, but all of those are just old cases with one more dose. In 6 that grew an oxide or a nitride, it grew no metal, but nothing else either. For 7 precursors, its temperatures of decomposition were a mean 219 K from the published ones (42% of the absolute temperature; +162 K with its sign), or 120 K (23%; +40 K) if their carbon can become graphite, against 85 K for guessing their median. Many of the published ones are only upper bounds, and one is disputed. On the old cases, which are no test of the changes, it grew the metal in 19 of the 24 that did (RPBE in 4, and rev-vdW-DF2 in 2 if every adsorbate crowds every other), and wrongly in 3 of the 11 that didn't. It was off by 78 K (16%; +58 K) in 18 lowest reported temperatures of growth, against 47 K for guessing, and by 267 K (50%; +255 K) in 8 of decomposition, or 126 K (24%; +37 K) with graphite, against 86 K. Temperatures outside 50 to 650 °C count as those ends, and without graphite 9 of the 15 precursors didn't decompose below 650 °C. Most of the processes that grew the metal burn the ligands of Ru, Rh or Ir, and none confirms the model's growth from a chloride, or of a silicide or an aluminide. The model also missed our pass mark on published processes for Co, Cu, Ni, Pt, W and four nitrides, with no silicide or aluminide among them. They were listed beforehand, but the model was then changed after runs on closely related cycles, and a few weren't calculated. In rev-vdW-DF2 it grew the metal in 13 of 15 that did (7 if every adsorbate crowds every other, and 4 in RPBE), though two of those were only a Cu precursor's own decomposition. The count stayed at 13 until more of nitrogen's steps were added, which made it 14, but that came after these results had been seen, so the gain is no test. It grew the metal in just 2 of 12 more that had been set aside as poorer tests. It grew a conducting nitride in 2 of 10 that did, and only from 450 °C. Of 28 that gave an oxide, another nitride or nothing, it wrongly grew the conductor in 11 (4 with that crowding), and nothing in 14. With O₂ or O₃ as the only co-reactant, all 12 processes of Co, Cu, Ni and W really gave oxides, but it gave the metal in 7. It was off by a mean 122 K (23% of the absolute temperature; +89 K with its sign) in 11 lowest reported temperatures of growth, most of all on the nitrides, against 79 K for guessing their median. In 11 temperatures of decomposition, many only bounds and none on Cu or Ni, it was off by 264 K (51%; +264 K), or 135 K (26%; +84 K) with graphite, against 66 K. Those figures count as 650 °C the 2 that didn't grow below that, and the 7 that didn't decompose (1 with graphite)."], "members": [{"member": "Rh(100)", "note": "None up to 923 K in RPBE. Perhaps lower in rev-vdW-DF2, r²SCAN+rVV10 and optB88-vdW. The precursor's carbon has no sink in the model's main runs, so any that stays shuts the face, and limits the growth by assumption. A lack of deposition by the precursor alone, or a window's upper end, is therefore no sign that it's stable. In the other limit, if its carbon can also become graphite with no barrier, which may be too easy, the precursor alone first goes on depositing at 275 °C in rev-vdW-DF2. Only bare C atoms and chains become graphite, so any other fragments can jam the face, and delay that by over 100 K.", "rev-vdW-DF2": 323.0, "r²SCAN+rVV10": 323.0, "optB88-vdW": 323.0}, {"member": "Rh(111)", "note": "None up to 923 K in RPBE. Perhaps lower in rev-vdW-DF2, r²SCAN+rVV10 and optB88-vdW. The precursor's carbon has no sink in the model's main runs, so any that stays shuts the face, and limits the growth by assumption. A lack of deposition by the precursor alone, or a window's upper end, is therefore no sign that it's stable. In the other limit, if its carbon can also become graphite with no barrier, which may be too easy, the precursor alone first goes on depositing at 325 °C in rev-vdW-DF2. Only bare C atoms and chains become graphite, so any other fragments can jam the face, and delay that by over 100 K.", "rev-vdW-DF2": 323.0, "r²SCAN+rVV10": 323.0, "optB88-vdW": 323.0}, {"member": "Rh(211)", "note": "Perhaps lower in rev-vdW-DF2, r²SCAN+rVV10, optB88-vdW and RPBE. At 175 and 450 to 650 °C in RPBE the deposit rises in step with the precursor's dose, though the precursor alone deposits almost nothing. That run has only the shared steps, and may crowd the precursor's own O, N or Si differently, so either result may be false. In the model all sites are alike, and each fragment and top has the best place that was found, so on this face every site can act as the step's edge, and the terraces have no paths of their own. As the precursor lands, a ligand already lets go of much of its hold on the metal, so its binding includes that, and its first barriers aren't those of the whole molecule. Whether a search finds such a form is partly chance, and can make similar precursors' binding differ by over 2 eV. The precursor's carbon has no sink in the model's main runs, so any that stays shuts the face, and limits the growth by assumption. A lack of deposition by the precursor alone, or a window's upper end, is therefore no sign that it's stable. In the other limit, if its carbon can also become graphite with no barrier, which may be too easy, the precursor alone first goes on depositing at 275 °C in rev-vdW-DF2. Only bare C atoms and chains become graphite, so any other fragments can jam the face, and delay that by over 100 K.", "rev-vdW-DF2": 323.0, "r²SCAN+rVV10": 323.0, "optB88-vdW": 323.0, "RPBE": 323.0}], "agreement": {"margin": 25.0, "all methods but RPBE": {"on_each_member's_sign": {"agree": 3, "disagree": 0}, "on_each_pair's_order": {"agree": 0, "disagree": 0, "too_close_to_tell": 3}}, "all methods": {"on_each_member's_sign": {"agree": 3, "disagree": 0}, "on_each_pair's_order": {"agree": 0, "disagree": 0, "too_close_to_tell": 3}}, "r²SCAN+rVV10 against rev-vdW-DF2": {"on_each_member's_sign": {"agree": 3, "disagree": 0}, "on_each_pair's_order": {"agree": 0, "disagree": 0, "too_close_to_tell": 3}, "mean_difference": 0.0, "mean_absolute_difference_as_percent_of_the_mean_size": 0.0, "mean_absolute_difference_in_changes_between_members_as_percent_of_their_mean_size": null}, "optB88-vdW against rev-vdW-DF2": {"on_each_member's_sign": {"agree": 3, "disagree": 0}, "on_each_pair's_order": {"agree": 0, "disagree": 0, "too_close_to_tell": 3}, "mean_difference": 0.0, "mean_absolute_difference_as_percent_of_the_mean_size": 0.0, "mean_absolute_difference_in_changes_between_members_as_percent_of_their_mean_size": null}}}, {"quantity": "the lowest temperature at which the precursor by itself goes on depositing if its carbon can also become graphite with no barrier, in K", "methods_and_checks": ["Our own mean-field simulations of thermal ALD on one face of the film, every 25 °C from 50 to 650 °C, with rate constants from plane-wave DFT: rev-vdW-DF2's structures and vibrations, and each functional's single points. Doses are 10 Pa of the precursor for 2 s and 100 Pa of each co-reactant for 10 s. optB88-vdW is close kin to rev-vdW-DF2, and RPBE has no dispersion, which can give a molecule a false barrier to landing. The model has only the film's own surface and buries free carbon only where a quantity says so, so it can miss the decomposition that ends a real window. It assumes that by-products never return, so that an uphill cycle can run, that a dose of Si or B limits itself, and that just one layer of a compound film can react in a cycle, and mixes freely. It also assumes that H and a co-reactant's own species don't crowd the precursor's, though in DFT's layers they do. Many windows rest on that, so a note gives rev-vdW-DF2's value with shared crowding where it differs. Each cycle has its own list of steps, whose choice can change a carbon-bearing precursor's growth hundreds of times, and decide whether there is any. A full layer can jam, since a step's products need their whole size in it, which can give a false lack of growth. Growth can be very sensitive to those sizes: making one residue 7% smaller cut one cycle's a hundredfold, and giving fragments that differ only in H their own sizes, in place of one, moved some onsets by over 200 K, in several functionals alike. Growth counts as the film's where it's near its composition, the precursor doesn't go on depositing with its residues, and no one foreign solid stays favoured, with over one atom a nm² of its foreign elements on the face, through all the doses (in unlimited growth, the precursor's) of the last cycle, or of most of the last ones where they swing. One usually is after some dose, so a real film may be impure. Growth doesn't count as self-limited where a longer dose of the precursor, or of a co-reactant with Al or Zn, was found to raise the deposit steeply, to several layers. All four functionals put every checked deposition from a halide, a carbonyl or RuO4 too far uphill, by about half of its enthalpy's mean size, so a lack of growth, or etching, may be false even where they agree. This model missed our pass mark against published processes (70% of each outcome right, and temperatures within 50 K, better than guessing their median and 75% in order). So did an earlier version, whose cases guided its changes. It ran at its own doses, on flat faces, and is fitted to no case, but wasn't built blind to any. Growth counted, self-limited or not, at any temperature that the paper tried, unless one foreign solid stayed favoured. The figures are rev-vdW-DF2's. Its new cases are too few for a pass. Of 6 processes that grew the metal, it grew it in 3, but all of those are just old cases with one more dose. In 6 that grew an oxide or a nitride, it grew no metal, but nothing else either. For 7 precursors, its temperatures of decomposition were a mean 219 K from the published ones (42% of the absolute temperature; +162 K with its sign), or 120 K (23%; +40 K) if their carbon can become graphite, against 85 K for guessing their median. Many of the published ones are only upper bounds, and one is disputed. On the old cases, which are no test of the changes, it grew the metal in 19 of the 24 that did (RPBE in 4, and rev-vdW-DF2 in 2 if every adsorbate crowds every other), and wrongly in 3 of the 11 that didn't. It was off by 78 K (16%; +58 K) in 18 lowest reported temperatures of growth, against 47 K for guessing, and by 267 K (50%; +255 K) in 8 of decomposition, or 126 K (24%; +37 K) with graphite, against 86 K. Temperatures outside 50 to 650 °C count as those ends, and without graphite 9 of the 15 precursors didn't decompose below 650 °C. Most of the processes that grew the metal burn the ligands of Ru, Rh or Ir, and none confirms the model's growth from a chloride, or of a silicide or an aluminide. The model also missed our pass mark on published processes for Co, Cu, Ni, Pt, W and four nitrides, with no silicide or aluminide among them. They were listed beforehand, but the model was then changed after runs on closely related cycles, and a few weren't calculated. In rev-vdW-DF2 it grew the metal in 13 of 15 that did (7 if every adsorbate crowds every other, and 4 in RPBE), though two of those were only a Cu precursor's own decomposition. The count stayed at 13 until more of nitrogen's steps were added, which made it 14, but that came after these results had been seen, so the gain is no test. It grew the metal in just 2 of 12 more that had been set aside as poorer tests. It grew a conducting nitride in 2 of 10 that did, and only from 450 °C. Of 28 that gave an oxide, another nitride or nothing, it wrongly grew the conductor in 11 (4 with that crowding), and nothing in 14. With O₂ or O₃ as the only co-reactant, all 12 processes of Co, Cu, Ni and W really gave oxides, but it gave the metal in 7. It was off by a mean 122 K (23% of the absolute temperature; +89 K with its sign) in 11 lowest reported temperatures of growth, most of all on the nitrides, against 79 K for guessing their median. In 11 temperatures of decomposition, many only bounds and none on Cu or Ni, it was off by 264 K (51%; +264 K), or 135 K (26%; +84 K) with graphite, against 66 K. Those figures count as 650 °C the 2 that didn't grow below that, and the 7 that didn't decompose (1 with graphite)."], "members": [{"member": "Rh(100)", "note": "No temperature can be given in RPBE. With shared crowding, 573 K. The precursor's carbon has no sink in the model's main runs, so any that stays shuts the face, and limits the growth by assumption. A lack of deposition by the precursor alone, or a window's upper end, is therefore no sign that it's stable. In the other limit, if its carbon can also become graphite with no barrier, which may be too easy, the precursor alone first goes on depositing at 275 °C in rev-vdW-DF2. Only bare C atoms and chains become graphite, so any other fragments can jam the face, and delay that by over 100 K.", "rev-vdW-DF2": 548.0, "r²SCAN+rVV10": 598.0, "optB88-vdW": 548.0}, {"member": "Rh(111)", "note": "No temperature can be given in RPBE. The precursor's carbon has no sink in the model's main runs, so any that stays shuts the face, and limits the growth by assumption. A lack of deposition by the precursor alone, or a window's upper end, is therefore no sign that it's stable. In the other limit, if its carbon can also become graphite with no barrier, which may be too easy, the precursor alone first goes on depositing at 325 °C in rev-vdW-DF2. Only bare C atoms and chains become graphite, so any other fragments can jam the face, and delay that by over 100 K.", "rev-vdW-DF2": 598.0, "r²SCAN+rVV10": 623.0, "optB88-vdW": 598.0}, {"member": "Rh(211)", "note": "Perhaps lower in RPBE. At 175 and 450 to 650 °C in RPBE the deposit rises in step with the precursor's dose, though the precursor alone deposits almost nothing. That run has only the shared steps, and may crowd the precursor's own O, N or Si differently, so either result may be false. In the model all sites are alike, and each fragment and top has the best place that was found, so on this face every site can act as the step's edge, and the terraces have no paths of their own. As the precursor lands, a ligand already lets go of much of its hold on the metal, so its binding includes that, and its first barriers aren't those of the whole molecule. Whether a search finds such a form is partly chance, and can make similar precursors' binding differ by over 2 eV. The precursor's carbon has no sink in the model's main runs, so any that stays shuts the face, and limits the growth by assumption. A lack of deposition by the precursor alone, or a window's upper end, is therefore no sign that it's stable. In the other limit, if its carbon can also become graphite with no barrier, which may be too easy, the precursor alone first goes on depositing at 275 °C in rev-vdW-DF2. Only bare C atoms and chains become graphite, so any other fragments can jam the face, and delay that by over 100 K.", "rev-vdW-DF2": 548.0, "r²SCAN+rVV10": 573.0, "optB88-vdW": 548.0, "RPBE": 323.0}], "agreement": {"margin": 25.0, "all methods but RPBE": {"on_each_member's_sign": {"agree": 3, "disagree": 0}, "on_each_pair's_order": {"agree": 1, "disagree": 0, "too_close_to_tell": 2}}, "all methods": {"on_each_member's_sign": {"agree": 3, "disagree": 0}, "on_each_pair's_order": {"agree": 1, "disagree": 0, "too_close_to_tell": 2}}, "r²SCAN+rVV10 against rev-vdW-DF2": {"on_each_member's_sign": {"agree": 3, "disagree": 0}, "on_each_pair's_order": {"agree": 1, "disagree": 0, "too_close_to_tell": 2}, "mean_difference": 33.3, "mean_absolute_difference_as_percent_of_the_mean_size": 5.9, "mean_absolute_difference_in_changes_between_members_as_percent_of_their_mean_size": 50.0}, "optB88-vdW against rev-vdW-DF2": {"on_each_member's_sign": {"agree": 3, "disagree": 0}, "on_each_pair's_order": {"agree": 2, "disagree": 0, "too_close_to_tell": 1}, "mean_difference": 0.0, "mean_absolute_difference_as_percent_of_the_mean_size": 0.0, "mean_absolute_difference_in_changes_between_members_as_percent_of_their_mean_size": 0.0}}}, {"quantity": "the width of the film's window of self-limited growth up to 400 °C, in K (25 for each temperature in it)", "methods_and_checks": ["Our own mean-field simulations of thermal ALD on one face of the film, every 25 °C from 50 to 650 °C, with rate constants from plane-wave DFT: rev-vdW-DF2's structures and vibrations, and each functional's single points. Doses are 10 Pa of the precursor for 2 s and 100 Pa of each co-reactant for 10 s. optB88-vdW is close kin to rev-vdW-DF2, and RPBE has no dispersion, which can give a molecule a false barrier to landing. The model has only the film's own surface and buries free carbon only where a quantity says so, so it can miss the decomposition that ends a real window. It assumes that by-products never return, so that an uphill cycle can run, that a dose of Si or B limits itself, and that just one layer of a compound film can react in a cycle, and mixes freely. It also assumes that H and a co-reactant's own species don't crowd the precursor's, though in DFT's layers they do. Many windows rest on that, so a note gives rev-vdW-DF2's value with shared crowding where it differs. Each cycle has its own list of steps, whose choice can change a carbon-bearing precursor's growth hundreds of times, and decide whether there is any. A full layer can jam, since a step's products need their whole size in it, which can give a false lack of growth. Growth can be very sensitive to those sizes: making one residue 7% smaller cut one cycle's a hundredfold, and giving fragments that differ only in H their own sizes, in place of one, moved some onsets by over 200 K, in several functionals alike. Growth counts as the film's where it's near its composition, the precursor doesn't go on depositing with its residues, and no one foreign solid stays favoured, with over one atom a nm² of its foreign elements on the face, through all the doses (in unlimited growth, the precursor's) of the last cycle, or of most of the last ones where they swing. One usually is after some dose, so a real film may be impure. Growth doesn't count as self-limited where a longer dose of the precursor, or of a co-reactant with Al or Zn, was found to raise the deposit steeply, to several layers. All four functionals put every checked deposition from a halide, a carbonyl or RuO4 too far uphill, by about half of its enthalpy's mean size, so a lack of growth, or etching, may be false even where they agree. This model missed our pass mark against published processes (70% of each outcome right, and temperatures within 50 K, better than guessing their median and 75% in order). So did an earlier version, whose cases guided its changes. It ran at its own doses, on flat faces, and is fitted to no case, but wasn't built blind to any. Growth counted, self-limited or not, at any temperature that the paper tried, unless one foreign solid stayed favoured. The figures are rev-vdW-DF2's. Its new cases are too few for a pass. Of 6 processes that grew the metal, it grew it in 3, but all of those are just old cases with one more dose. In 6 that grew an oxide or a nitride, it grew no metal, but nothing else either. For 7 precursors, its temperatures of decomposition were a mean 219 K from the published ones (42% of the absolute temperature; +162 K with its sign), or 120 K (23%; +40 K) if their carbon can become graphite, against 85 K for guessing their median. Many of the published ones are only upper bounds, and one is disputed. On the old cases, which are no test of the changes, it grew the metal in 19 of the 24 that did (RPBE in 4, and rev-vdW-DF2 in 2 if every adsorbate crowds every other), and wrongly in 3 of the 11 that didn't. It was off by 78 K (16%; +58 K) in 18 lowest reported temperatures of growth, against 47 K for guessing, and by 267 K (50%; +255 K) in 8 of decomposition, or 126 K (24%; +37 K) with graphite, against 86 K. Temperatures outside 50 to 650 °C count as those ends, and without graphite 9 of the 15 precursors didn't decompose below 650 °C. Most of the processes that grew the metal burn the ligands of Ru, Rh or Ir, and none confirms the model's growth from a chloride, or of a silicide or an aluminide. The model also missed our pass mark on published processes for Co, Cu, Ni, Pt, W and four nitrides, with no silicide or aluminide among them. They were listed beforehand, but the model was then changed after runs on closely related cycles, and a few weren't calculated. In rev-vdW-DF2 it grew the metal in 13 of 15 that did (7 if every adsorbate crowds every other, and 4 in RPBE), though two of those were only a Cu precursor's own decomposition. The count stayed at 13 until more of nitrogen's steps were added, which made it 14, but that came after these results had been seen, so the gain is no test. It grew the metal in just 2 of 12 more that had been set aside as poorer tests. It grew a conducting nitride in 2 of 10 that did, and only from 450 °C. Of 28 that gave an oxide, another nitride or nothing, it wrongly grew the conductor in 11 (4 with that crowding), and nothing in 14. With O₂ or O₃ as the only co-reactant, all 12 processes of Co, Cu, Ni and W really gave oxides, but it gave the metal in 7. It was off by a mean 122 K (23% of the absolute temperature; +89 K with its sign) in 11 lowest reported temperatures of growth, most of all on the nitrides, against 79 K for guessing their median. In 11 temperatures of decomposition, many only bounds and none on Cu or Ni, it was off by 264 K (51%; +264 K), or 135 K (26%; +84 K) with graphite, against 66 K. Those figures count as 650 °C the 2 that didn't grow below that, and the 7 that didn't decompose (1 with graphite)."], "members": [{"member": "Rh(100)", "note": "With shared crowding, 0 K. The precursor's own deposition leaves 50 K of rev-vdW-DF2's window if its carbon can also become graphite with no barrier. At 325 °C rev-vdW-DF2 favours solid C after Rh(EtCp)(chd), by 0.63 eV an atom. The model keeps such atoms on top, for another dose to remove, so a real film may be less pure, or that solid. The precursor's carbon has no sink in the model's main runs, so any that stays shuts the face, and limits the growth by assumption. A lack of deposition by the precursor alone, or a window's upper end, is therefore no sign that it's stable. In the other limit, if its carbon can also become graphite with no barrier, which may be too easy, the precursor alone first goes on depositing at 275 °C in rev-vdW-DF2. Only bare C atoms and chains become graphite, so any other fragments can jam the face, and delay that by over 100 K. Near or below the simulated amounts of O*, DFT's layers rebuild the face or react, so their saturation is unsure, and a real face may go on reacting.", "rev-vdW-DF2": 200.0, "r²SCAN+rVV10": 150.0, "optB88-vdW": 200.0, "RPBE": 0.0}, {"member": "Rh(111)", "note": "With shared crowding, 0 K. The precursor's own deposition leaves 0 K of rev-vdW-DF2's window if its carbon can also become graphite with no barrier. At 400 °C rev-vdW-DF2 favours solid C after Rh(EtCp)(chd), by 0.82 eV an atom. The model keeps such atoms on top, for another dose to remove, so a real film may be less pure, or that solid. The precursor's carbon has no sink in the model's main runs, so any that stays shuts the face, and limits the growth by assumption. A lack of deposition by the precursor alone, or a window's upper end, is therefore no sign that it's stable. In the other limit, if its carbon can also become graphite with no barrier, which may be too easy, the precursor alone first goes on depositing at 325 °C in rev-vdW-DF2. Only bare C atoms and chains become graphite, so any other fragments can jam the face, and delay that by over 100 K. At 375 °C in r²SCAN+rVV10 the cycles don't settle, but swing, and their mean is given. Such swings need the model's uniform layer, and may not be real.", "rev-vdW-DF2": 50.0, "r²SCAN+rVV10": 50.0, "optB88-vdW": 75.0, "RPBE": 0.0}, {"member": "Rh(211)", "note": "With shared crowding, 0 K. The precursor's own deposition leaves 50 K of rev-vdW-DF2's window if its carbon can also become graphite with no barrier. At 325 °C rev-vdW-DF2 favours solid C after Rh(EtCp)(chd), by 0.74 eV an atom. The model keeps such atoms on top, for another dose to remove, so a real film may be less pure, or that solid. At 175 and 450 to 650 °C in RPBE the deposit rises in step with the precursor's dose, though the precursor alone deposits almost nothing. That run has only the shared steps, and may crowd the precursor's own O, N or Si differently, so either result may be false. In the model all sites are alike, and each fragment and top has the best place that was found, so on this face every site can act as the step's edge, and the terraces have no paths of their own. As the precursor lands, a ligand already lets go of much of its hold on the metal, so its binding includes that, and its first barriers aren't those of the whole molecule. Whether a search finds such a form is partly chance, and can make similar precursors' binding differ by over 2 eV. The precursor's carbon has no sink in the model's main runs, so any that stays shuts the face, and limits the growth by assumption. A lack of deposition by the precursor alone, or a window's upper end, is therefore no sign that it's stable. In the other limit, if its carbon can also become graphite with no barrier, which may be too easy, the precursor alone first goes on depositing at 275 °C in rev-vdW-DF2. Only bare C atoms and chains become graphite, so any other fragments can jam the face, and delay that by over 100 K. Growth counts as self-limited at 150 °C in RPBE, though it's unlimited at a lower temperature. Only thresholds tell the two apart, so it may still rise in step with the dose. ", "rev-vdW-DF2": 200.0, "r²SCAN+rVV10": 175.0, "optB88-vdW": 175.0, "RPBE": 0.0}], "agreement": {"margin": 25.0, "all methods but RPBE": {"on_each_member's_sign": {"agree": 3, "disagree": 0}, "on_each_pair's_order": {"agree": 2, "disagree": 0, "too_close_to_tell": 1}}, "all methods": {"on_each_member's_sign": {"agree": 0, "disagree": 0, "too_close_to_tell": 3}, "on_each_pair's_order": {"agree": 0, "disagree": 0, "too_close_to_tell": 3}}, "r²SCAN+rVV10 against rev-vdW-DF2": {"on_each_member's_sign": {"agree": 3, "disagree": 0}, "on_each_pair's_order": {"agree": 2, "disagree": 0, "too_close_to_tell": 1}, "mean_difference": -25.0, "mean_absolute_difference_as_percent_of_the_mean_size": 16.7, "mean_absolute_difference_in_changes_between_members_as_percent_of_their_mean_size": 33.3}, "optB88-vdW against rev-vdW-DF2": {"on_each_member's_sign": {"agree": 3, "disagree": 0}, "on_each_pair's_order": {"agree": 2, "disagree": 0, "too_close_to_tell": 1}, "mean_difference": 0.0, "mean_absolute_difference_as_percent_of_the_mean_size": 11.1, "mean_absolute_difference_in_changes_between_members_as_percent_of_their_mean_size": 33.3}, "RPBE against rev-vdW-DF2": {"on_each_member's_sign": {"agree": 0, "disagree": 0, "too_close_to_tell": 3}, "on_each_pair's_order": {"agree": 0, "disagree": 0, "too_close_to_tell": 3}, "mean_difference": -150.0, "mean_absolute_difference_as_percent_of_the_mean_size": 100.0, "mean_absolute_difference_in_changes_between_members_as_percent_of_their_mean_size": 100.0}}}]}